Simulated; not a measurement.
{"material": "Cmcm NiB(010) on Amm2 BaTiO₃(100)", "family": "metals on semiconductors and insulators", "design": {"substrate": "BaTiO3 Amm2", "film": "NiB", "fit": 1}, "method": "One abrupt interface between two stoichiometric slabs in vacuum, at 0 K, with the film strained to the substrate. Indices are on the axes of each space group's standard setting. Each crystal was relaxed beforehand in r²SCAN+rVV10 in VASP. The learned potential PET-MAD ranked its faces and endings, and with D3 chose the arrangement, and but for magnetic metals and some other magnets set the film's thinning and inner displacements and each slab's far face, which DFT holds as they are. r²SCAN+rVV10 in our DFT code (PAW, 480 eV, dipole correction) relaxed up to 6 Å on each side of the interface, and the same atoms of each slab alone, for up to three pairs of endings. The values are those of the pair with the highest work of separation less the cost of its two cuts, which is the potential's less what the bare slabs gain in DFT. Band edges are those of the unstrained bulk crystals in HSE06, plus any spin–orbit shift from r²SCAN in VASP, lined up by the atoms' potentials in each slab's middle, and followed to the interface along any field there.", "check_against_measurements": {"summary": "The barriers were compared with published measurements on 249 pairs, whatever face was measured and with a pair's two barriers related by its measured gap, and were 0.45 eV off for electrons and 0.53 for holes (root mean square), with the largest misses on wide gaps. Their differences between two substrates under one metal beat predicting none, though for electrons only narrowly without the gaps of over 5 eV, but those between two metals on one substrate didn't: they were 0.44 eV off against 0.38, though 70% of those measured at 0.2 eV or more had the right sign. The works were compared with those of 62 pairs, mostly from liquid drops on ceramics or glass and then raised by 28% (the median by which the solid metals' calculated surface energies exceed their liquids' measured surface tensions), and were 0.76 J/m² too high on average, most of all on nitrides, SiC and diamond, and their differences were worse than predicting none (1.04 against 0.54 J/m²). The dipole is unchecked. Where two metals' barriers were calculated to differ by 0.65 eV or more, the measured difference was typically a third of that, so a ranking of metals is the calculation's, and may not hold in real contacts. The 25 electron barriers that were calculated at 0.6 eV or less, with 1.5 eV or more for holes, were 0.5 eV too low on average. About a fifth of the library was added after this comparison: most of its magnets, ordered alloys and semimetals, every crystal of over 24 atoms, and those with Pr, Nd or a noble gas. Eleven electron barriers with those metals, seven of them Cr's, were then 0.77 eV off, or 0.43 without Cr on BN, which was 2.2 eV too low. Three more were stopped unfinished.", "properties": {"electron barrier": {"bar": "missed, with an error in a change of substrate of 0.63 eV, against a bar of 0.40 and 1.31 for predicting no change", "least_change_taken_as_resolved": "0.65 eV"}, "hole barrier": {"bar": "missed, with an error in a change of substrate of 0.80 eV, against a bar of 0.40 and 1.71 for predicting no change", "least_change_taken_as_resolved": "0.8 eV"}}, "failed": {"a barrier's change between two metals on one substrate": "an error of 0.44 eV, against a bar of 0.40 and 0.38 for predicting no change", "work of separation": "an error in a change of 1.04 J/m², against a bar of 0.45 and 0.54 for predicting no change"}}, "known_limit": "Against measurements of liquid metals on crystals with a gap, this method's works of separation did worse than predicting no change. They are those of ideal, clean faces, and can be many times the measured ones, above all on diamond, SiC and nitrides.", "warnings": ["Nothing tests how far the two crystals would react in time, or whether this interface could be grown. Other faces, endings or oxygen contents can give very different values."], "substrate": {"formula": "BaTiO3", "space_group": "Amm2", "lattice_lengths_A": [3.972, 5.668, 5.683], "face": "(100)", "cells_in_the_ending": 1, "outer_planes_before_relaxing": "TiO₂, BaO at 2.0 Å", "on_the_relaxed_bare_face": "each element's outermost atom lies at a depth of 0.0 Å for O, 0.1 Å for Ti and 1.9 Å for Ba", "hse06_gap_eV": 3.52, "r2scan_rvv10_gap_without_spin_orbit_coupling_eV": 2.44, "spin_orbit_coupling_included": true, "bare_ionisation_energy_eV": 7.5, "bare_electron_affinity_eV": 3.99}, "film": {"formula": "NiB", "space_group": "Cmcm", "lattice_lengths_A": [2.908, 7.304, 2.959], "face": "(010)", "cells_in_the_ending": 1, "outer_planes_before_relaxing": "Ni, B at 0.6 Å, B at 1.6 Å, Ni at 2.1 Å", "on_the_relaxed_bare_face": "each element's outermost atom lies at a depth of 0.0 Å for Ni and 0.4 Å for B", "note": "The lattice lengths are the unstrained crystal's, and the bare levels the strained film's.", "bare_work_function_eV": 5.19}, "fit": "2 cells of NiB(010) on 1 of BaTiO₃(100), with [101] along [011], in 16.1 Å² and 49 atoms; the film is strained by −2.5% and −4.0% in the plane and +3.1% along its normal", "values": {"electron_barrier_eV": 0.41, "hole_barrier_eV": 3.1, "work_of_separation_J_per_m2": 2.01, "shortest_distance_across_A": 1.94, "interface_dipole_eV": 0.79}, "standard_errors": {}, "definitions": {"electron_barrier_eV": "The substrate's conduction edge less the Fermi level.", "hole_barrier_eV": "The Fermi level less the substrate's valence edge.", "work_of_separation_J_per_m2": "The energy to part the interface into two relaxed slabs, with the film still strained.", "shortest_distance_across_A": "The shortest distance between an atom of the substrate and one of the film.", "interface_dipole_eV": "How far joining raises the film's levels against the substrate's, from where a common vacuum level puts them."}, "search": ["the learned potential PET-MAD, with D3's dispersion, relaxed 32 placings of 2 pairs of endings, and has a work of separation of 2.11 J/m² for this one", "BaTiO₃ ends, before relaxing and in one cell of its face, in TiO₂, BaO at 2.0 Å", "NiB ends, before relaxing and in one cell of its face, in Ni, B at 0.6 Å, B at 1.6 Å, Ni at 2.1 Å"], "other_endings": ["in the same DFT with BaTiO₃ ending in BaO, TiO₂ at 2.0 Å, which ranks 1.43 J/m² behind: electron barrier 2.83 eV, hole barrier 0.69 eV, dipole +1.97 eV and work of separation 0.59 J/m², with a bare ionisation energy of 3.91 eV for BaTiO₃ and Ni–O nearest across (its joined cell's furthest atom, of Ni, moved 0.13 Å; less sure, for charge in r²SCAN's own bands)"], "bonding": "shortest distance across 1.94 Å (Ni–O, the film's atom first); contacts within 1.17 times their covalent radii and 0.7 Å of both atoms' shortest: Ni–O 12.4 per nm² at 1.94 Å, B–Ti 6.2 per nm² at 2.53 Å", "structure": {"cell_A": [[4.013, 0.0, 0.0], [0.011, 4.013, 0.0], [0.0, 0.0, 43.2]], "symbols": "Ba O Ti O O Ba O Ti O O Ba O Ti O O Ba O Ti O O Ba O Ti O O Ni B B Ni Ni B B Ni Ni B B Ni Ni B B Ni Ni B B Ni Ni B B Ni", "substrate_atoms": 25, "positions_from_the_learned_potential_A": [[0.02, 4.01, 6.98], [2.07, 2.06, 6.93], [1.98, 1.97, 8.83], [2.05, 0.07, 8.84], [0.07, 2.05, 8.84], [0.01, 0.0, 10.88], [2.07, 2.06, 10.87], [1.97, 1.97, 12.84], [2.06, 0.08, 12.84], [0.09, 2.06, 12.84], [0.01, 0.01, 14.82], [2.07, 2.06, 14.82], [1.97, 1.97, 16.81], [2.06, 0.08, 16.81], [0.09, 2.06, 16.81], [0.01, 0.01, 18.8], [2.07, 2.06, 18.8], [1.97, 1.96, 20.74], [2.06, 0.1, 20.78], [0.1, 2.06, 20.78], [0.02, 0.02, 22.77], [2.07, 2.06, 22.78], [2.01, 2.0, 24.7], [2.06, 0.07, 24.72], [0.08, 2.06, 24.72], [3.06, 1.05, 36.27], [1.06, 1.05, 35.82], [0.05, 0.05, 34.75], [2.06, 0.05, 34.14], [0.05, 0.05, 32.61], [2.06, 0.04, 32.04], [1.06, 3.05, 31.0], [1.06, 1.05, 30.43], [3.06, 1.06, 28.89], [1.06, 1.06, 28.29], [0.05, 0.05, 27.33], [2.06, 0.04, 26.71], [1.06, 3.06, 36.27], [3.07, 3.05, 35.82], [2.06, 2.05, 34.75], [0.05, 2.05, 34.14], [2.06, 2.05, 32.61], [0.06, 2.05, 32.04], [3.06, 1.05, 31.0], [3.07, 3.06, 30.43], [1.07, 3.05, 28.9], [3.06, 3.05, 28.3], [2.06, 2.05, 27.24], [0.05, 2.07, 26.71]], "relaxed_positions_A": [[0.02, 4.01, 6.98], [2.07, 2.06, 6.93], [1.98, 1.97, 8.83], [2.05, 0.07, 8.84], [0.07, 2.05, 8.84], [0.01, 0.0, 10.88], [2.07, 2.06, 10.87], [1.97, 1.97, 12.84], [2.06, 0.08, 12.84], [0.09, 2.06, 12.84], [0.01, 0.01, 14.82], [2.07, 2.06, 14.82], [1.97, 1.97, 16.81], [2.06, 0.08, 16.81], [0.09, 2.06, 16.81], [0.01, 0.01, 18.8], [2.07, 2.06, 18.8], [1.97, 1.96, 20.77], [2.06, 0.09, 20.78], [0.09, 2.06, 20.78], [0.02, 0.02, 22.79], [2.06, 2.06, 22.76], [2.05, 2.04, 24.71], [2.04, 0.04, 24.71], [0.05, 2.04, 24.71], [3.05, 1.04, 36.28], [1.04, 1.04, 35.83], [0.04, 0.04, 34.77], [2.04, 0.04, 34.15], [0.04, 0.04, 32.63], [2.05, 0.04, 32.05], [1.05, 3.04, 31.01], [1.04, 1.04, 30.42], [3.05, 1.05, 28.89], [1.05, 1.04, 28.28], [0.04, 0.04, 27.31], [2.05, 0.04, 26.66], [1.05, 3.05, 36.28], [3.06, 3.05, 35.83], [2.05, 2.04, 34.77], [0.04, 2.04, 34.15], [2.05, 2.05, 32.63], [0.04, 2.04, 32.05], [3.05, 1.05, 31.01], [3.06, 3.05, 30.42], [1.06, 3.04, 28.89], [3.05, 3.04, 28.29], [2.05, 2.04, 27.25], [0.04, 2.05, 26.66]], "largest_force_eV_per_A": 0.02}, "run_times": ["structure search with the learned potential PET-MAD and D3 (49 atoms): 125 s on 16 vCPUs (AMD EPYC).", "r²SCAN+rVV10 potentials and edges of a bulk crystal in our DFT code (5 atoms): 17 s on 16 vCPUs (Intel Xeon).", "HSE06 band edges of a bulk crystal in our DFT code (5 atoms): 19 s on 16 vCPUs (Intel Xeon).", "r²SCAN+rVV10 relaxation of a slab in our DFT code, 5 runs (24 to 49 atoms): 19 to 137 s each on 16 vCPUs (AMD EPYC).", "r²SCAN+rVV10 single point of a slab in our DFT code, 5 runs (24 to 49 atoms): 16 to 106 s each on 16 vCPUs (AMD EPYC)."]}